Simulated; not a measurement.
{"formula": "BaAl2O4", "space_group": "P2_12_12_1", "property": "elastic stiffness", "method": {"name": "r²SCAN, from the stresses under small strains with the atoms relaxed, at 0 K", "program": "dft", "known_error": "In our tests of r²SCAN on semiconductors and insulators without moments, the bulk modulus was typically 6% from the measured one (167 crystals), and the shear modulus 4%, mostly too high (57)."}, "notes": ["The remaining notes are on the crystal's structure and ground state.", "The gap in r²SCAN is typically 20 to 30% too narrow, by our tests."], "caution": "Some of these results are doubtful; see the notes after them.", "structure": {"cell": {"a": 5.226, "b": 8.827, "c": 9.04}, "sites": [["Ba", "4a", 0.0042, 0.004, 0.2523], ["Al", "4a", 0.0122, 0.3086, 0.9183], ["Al", "4a", 0.0154, 0.6993, 0.9166], ["O", "4a", 0.0705, 0.5038, 0.9209], ["O", "4a", 0.1416, 0.7634, 0.7482], ["O", "4a", 0.1826, 0.7734, 0.069], ["O", "4a", 0.1855, 0.775, 0.429]], "relaxed_in": "r²SCAN", "starting_structure": "a guess, made by putting other elements into another crystal's structure, and relaxing or resizing it with learned potentials"}, "values": {"bulk_modulus_GPa": null, "shear_modulus_GPa": null, "young_modulus_GPa": null, "poisson_ratio": null, "elastically_stable": null, "elastic_constants_GPa": null, "density_g_per_cm3": 4.07}, "measured": ["Measured on BaAl2O4 (P63): density 3.99 g/cm³."], "ground_state": {"method": "r²SCAN", "program": "dft", "energy_above_hull_meV_per_atom": 0, "magnetic_order": "none"}, "notes_on_the_results": {"notes": ["Two cells with opposite strains lie on average 0.06 meV per atom lower than they would if their stress were linear in the strain, so the stresses give no reliable elastic constants. That happens where the structure is a shallow saddle at 0 K, so that a small strain of either sign tips its atoms off their places.", "A linear fit to the stresses all the same gives, in GPa, C₁₁ = 148, C₁₂ = 64.0, C₁₃ = 67.2, C₂₂ = 174, C₂₃ = 57.7, C₃₃ = 149, C₄₄ = 32.4, C₅₅ = 38.5, C₆₆ = 15.8 (atoms relaxed under strains of about 1%, x along a and y in the plane of a and b). Hill's mean of those gives a bulk modulus of 94.2 GPa and a shear modulus of 33.4 GPa. These numbers may be far off, and don't count as results.", "The remaining notes are on the crystal's structure and ground state.", "The crystal's relaxation began in space group P2_1 with 28 atoms in the primitive cell, and ended within 0.03 Å of the higher symmetry of space group P2_12_12_1."]}, "run_times": {"this_property": ["r²SCAN relaxation in a fixed cell for the elastic constants, 9 runs (28 atoms, 54 k-points): from 17 s (1 step) to 58 s (6 steps) on 16 vCPUs (AMD EPYC), summing to 5.8 min."]}}